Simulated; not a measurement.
{"material": "C2/c Pd₅B₂(100) on R-3c Fe₂O₃(01-12)", "family": "metals on semiconductors and insulators", "design": {"substrate": "Fe2O3", "film": "Pd5B2", "fit": 1}, "method": "One abrupt interface between two stoichiometric slabs in vacuum, at 0 K, with the film strained to the substrate. Indices are on the axes of each space group's standard setting. Each crystal was relaxed beforehand in r²SCAN+rVV10 in VASP. The learned potential PET-MAD ranked its faces and endings, and with D3 chose the arrangement, and but for magnetic metals and some other magnets set the film's thinning and inner displacements and each slab's far face, which DFT holds as they are. r²SCAN+rVV10 in our DFT code (PAW, 480 eV, dipole correction) relaxed up to 6 Å on each side of the interface, and the same atoms of each slab alone, for up to three pairs of endings. The values are those of the pair with the highest work of separation less the cost of its two cuts, which is the potential's less what the bare slabs gain in DFT. Band edges are those of the unstrained bulk crystals in HSE06, plus any spin–orbit shift from r²SCAN in VASP, lined up by the atoms' potentials in each slab's middle, and followed to the interface along any field there.", "check_against_measurements": {"summary": "The barriers were compared with published measurements on 249 pairs, whatever face was measured and with a pair's two barriers related by its measured gap, and were 0.45 eV off for electrons and 0.53 for holes (root mean square), with the largest misses on wide gaps. Their differences between two substrates under one metal beat predicting none, though for electrons only narrowly without the gaps of over 5 eV, but those between two metals on one substrate didn't: they were 0.44 eV off against 0.38, though 70% of those measured at 0.2 eV or more had the right sign. The works were compared with those of 62 pairs, mostly from liquid drops on ceramics or glass and then raised by 28% (the median by which the solid metals' calculated surface energies exceed their liquids' measured surface tensions), and were 0.76 J/m² too high on average, most of all on nitrides, SiC and diamond, and their differences were worse than predicting none (1.04 against 0.54 J/m²). The dipole is unchecked. Where two metals' barriers were calculated to differ by 0.65 eV or more, the measured difference was typically a third of that, so a ranking of metals is the calculation's, and may not hold in real contacts. The 25 electron barriers that were calculated at 0.6 eV or less, with 1.5 eV or more for holes, were 0.5 eV too low on average. About a fifth of the library was added after this comparison: most of its magnets, ordered alloys and semimetals, every crystal of over 24 atoms, and those with Pr, Nd or a noble gas. Eleven electron barriers with those metals, seven of them Cr's, were then 0.77 eV off, or 0.43 without Cr on BN, which was 2.2 eV too low. Three more were stopped unfinished.", "properties": {"electron barrier": {"bar": "missed, with an error in a change of substrate of 0.63 eV, against a bar of 0.40 and 1.31 for predicting no change", "least_change_taken_as_resolved": "0.65 eV"}, "hole barrier": {"bar": "missed, with an error in a change of substrate of 0.80 eV, against a bar of 0.40 and 1.71 for predicting no change", "least_change_taken_as_resolved": "0.8 eV"}}, "failed": {"a barrier's change between two metals on one substrate": "an error of 0.44 eV, against a bar of 0.40 and 0.38 for predicting no change", "work of separation": "an error in a change of 1.04 J/m², against a bar of 0.45 and 0.54 for predicting no change"}}, "known_limit": "Against measurements of liquid metals on crystals with a gap, this method's works of separation did worse than predicting no change. They are those of ideal, clean faces, and can be many times the measured ones, above all on diamond, SiC and nitrides. Our DFT code often warns that a k-mesh, which is shifted off Γ, lacks the crystal's symmetry. For 107 bulk crystals with that warning, the HSE06 gaps were within 0.1 eV of VASP's. Its effect on the slabs is untested.", "warnings": ["HSE06 can miss a magnet's gap by over 1 eV. It makes those of iron(III)'s and chromium(III)'s oxides too wide, and those of manganese(II)'s compounds too narrow.", "Nothing tests how far the two crystals would react in time, or whether this interface could be grown. Other faces, endings or oxygen contents can give very different values."], "substrate": {"formula": "Fe2O3", "space_group": "R-3c", "lattice_lengths_A": [4.993, 4.993, 13.698], "face": "(01-12)", "cells_in_the_ending": 1, "outer_planes_before_relaxing": "O₂, Fe₂ at 0.4 Å, O₂ at 1.1 Å, Fe₂ at 1.9 Å", "on_the_relaxed_bare_face": "each element's outermost atom lies at a depth of 0.0 Å for O and 0.4 Å for Fe", "space_group_note": "The group is that without the spins. The cell was relaxed in a magnetic order of lower symmetry.", "hse06_gap_eV": 3.44, "r2scan_rvv10_gap_without_spin_orbit_coupling_eV": 1.54, "spin_orbit_coupling_included": false, "bare_ionisation_energy_eV": 6.96, "bare_electron_affinity_eV": 3.52}, "film": {"formula": "Pd5B2", "space_group": "C2/c", "lattice_lengths_A": [12.818, 4.963, 5.477], "face": "(100)", "cells_in_the_ending": 1, "outer_planes_before_relaxing": "Pd₂B₂, Pd₂ at 1.5 Å, Pd₂ at 2.4 Å", "on_the_relaxed_bare_face": "each element's outermost atom lies at a depth of 0.0 Å for Pd and 0.4 Å for B", "note": "The lattice lengths are the unstrained crystal's, and the bare levels the strained film's.", "bare_work_function_eV": 4.84}, "fit": "1 cell of Pd₅B₂(100) on 1 of Fe₂O₃(01-12), with [010] along [2-1-10], in 27.0 Å² and 88 atoms; the film is strained by +0.6% and −1.4% in the plane and +0.6% along its normal", "values": {"electron_barrier_eV": 1.1, "hole_barrier_eV": 2.34, "work_of_separation_J_per_m2": 2.98, "shortest_distance_across_A": 1.37, "interface_dipole_eV": 0.22}, "standard_errors": {}, "definitions": {"electron_barrier_eV": "The substrate's conduction edge less the Fermi level.", "hole_barrier_eV": "The Fermi level less the substrate's valence edge.", "work_of_separation_J_per_m2": "The energy to part the interface into two relaxed slabs, with the film still strained.", "shortest_distance_across_A": "The shortest distance between an atom of the substrate and one of the film.", "interface_dipole_eV": "How far joining raises the film's levels against the substrate's, from where a common vacuum level puts them."}, "search": ["the learned potential PET-MAD, with D3's dispersion, relaxed 48 placings of 3 pairs of endings, and has a work of separation of 2.80 J/m² for this one", "Fe₂O₃ ends, before relaxing and in one cell of its face, in O₂, Fe₂ at 0.4 Å, O₂ at 1.1 Å, Fe₂ at 1.9 Å", "Pd₅B₂ ends, before relaxing and in one cell of its face, in Pd₂B₂, Pd₂ at 1.5 Å, Pd₂ at 2.4 Å", "the potential has no spin, and was given Ga in place of Fe"], "other_endings": ["in the same DFT with Pd₅B₂ ending in Pd₂, Pd₂B₂ at 1.3 Å, Pd₂ at 2.7 Å, which ranks 1.19 J/m² behind: electron barrier 1.46 eV, hole barrier 1.98 eV, dipole −0.54 eV and work of separation 1.76 J/m², with a bare work function of 4.44 eV for Pd₅B₂ and Pd–O nearest across (its joined cell's furthest atom, of Pd, moved 0.17 Å)", "in the same DFT with Pd₅B₂ ending in Pd₂, Pd₂B₂ at 1.4 Å, Pd₂ at 2.7 Å, which ranks 1.29 J/m² behind: electron barrier 1.37 eV, hole barrier 2.07 eV, dipole −0.64 eV and work of separation 1.71 J/m², with a bare work function of 4.24 eV for Pd₅B₂ and Pd–O nearest across (its joined cell's furthest atom, of Pd, moved 0.17 Å)"], "bonding": "shortest distance across 1.37 Å (B–O, the film's atom first); contacts within 1.17 times their covalent radii and 0.7 Å of both atoms' shortest: B–O 7.4 per nm² at 1.37 Å, Pd–Fe 14.8 per nm² at 2.66–2.77 Å", "magnetism": ["bulk Fe₂O₃ is antiferromagnetic, with 3.9 µB on Fe, which came lowest from 10 collinear starts in VASP's r²SCAN before it was relaxed, by 102 meV for each magnetic atom; longer and non-collinear orders weren't tried, and the real crystal's may differ", "in our DFT code's spheres, which differ from VASP's, its magnetic atoms nearest the interface have 3.4 µB on Fe, against 3.5 µB on Fe at the bare face; inside the slab they have 3.7 µB on Fe", "Fe₂O₃'s cells are counted as magnetic ones, and its slab's moments needn't cancel", "with spins started as in the bulk, the joined cell has 0.0 µB, and its parts 0.0"], "moments_of_the_structures_atoms_bohr_magnetons": [0.17, -0.17, 3.57, -3.57, 0.0, -0.0, 3.7, -3.7, 0.07, -0.07, 0.01, -0.01, 3.65, -3.65, 0.0, -0.01, 3.69, -3.69, 0.0, -0.0, 0.0, -0.0, 3.69, -3.69, 0.0, 0.0, 3.69, -3.69, -0.0, 0.0, 0.0, -0.0, 3.69, -3.69, 0.0, -0.0, 3.69, -3.69, 0.0, -0.0, 0.0, -0.0, 3.69, -3.69, 0.0, -0.0, 3.68, -3.68, -0.0, 0.0, -0.01, 0.01, 3.64, -3.64, -0.02, 0.02, 3.42, -3.42, 0.03, -0.03, 0.0, -0.0, -0.0, 0.0, -0.0, 0.0, -0.0, 0.0, -0.0, 0.0, -0.0, 0.0, -0.0, 0.0, -0.0, 0.0, 0.0, -0.0, -0.0, 0.0, -0.0, 0.0, 0.0, -0.0, 0.0, -0.0, -0.02, 0.02], "structure": {"cell_A": [[4.993, 0.0, 0.0], [0.0, 5.4, 0.0], [0.0, 0.0, 48.0]], "symbols": "O O Fe Fe O O Fe Fe O O O O Fe Fe O O Fe Fe O O O O Fe Fe O O Fe Fe O O O O Fe Fe O O Fe Fe O O O O Fe Fe O O Fe Fe O O O O Fe Fe O O Fe Fe O O Pd Pd Pd Pd B B Pd Pd Pd Pd B B Pd Pd Pd Pd Pd Pd B B Pd Pd Pd Pd B B Pd Pd", "substrate_atoms": 60, "positions_from_the_learned_potential_A": [[0.75, 4.18, 7.32], [1.75, 1.48, 7.32], [2.33, 3.27, 7.74], [0.17, 0.57, 7.74], [4.03, 2.06, 8.29], [3.46, 4.76, 8.29], [4.95, 3.57, 9.09], [2.54, 0.88, 9.09], [1.71, 2.82, 9.53], [0.79, 0.13, 9.53], [3.27, 1.04, 10.88], [4.22, 3.74, 10.88], [0.0, 0.26, 11.25], [2.49, 2.96, 11.25], [1.53, 4.46, 11.97], [0.96, 1.76, 11.97], [2.5, 0.54, 12.75], [0.0, 3.24, 12.75], [4.23, 5.17, 13.1], [3.26, 2.47, 13.1], [0.77, 3.36, 14.51], [1.73, 0.66, 14.51], [2.5, 2.6, 14.86], [4.99, 5.3, 14.86], [4.03, 1.37, 15.63], [3.46, 4.07, 15.63], [0.0, 2.85, 16.4], [2.5, 0.15, 16.4], [1.73, 2.08, 16.75], [0.77, 4.78, 16.75], [3.26, 0.27, 18.16], [4.23, 2.97, 18.16], [4.99, 4.9, 18.51], [2.5, 2.2, 18.51], [1.53, 3.68, 19.29], [0.96, 0.98, 19.29], [2.5, 5.16, 20.06], [0.0, 2.46, 20.06], [4.23, 4.39, 20.41], [3.26, 1.69, 20.41], [0.77, 2.58, 21.82], [1.73, 5.28, 21.82], [2.5, 1.81, 22.17], [4.99, 4.51, 22.17], [4.01, 0.59, 22.96], [3.48, 3.29, 22.96], [0.0, 2.09, 23.65], [2.49, 4.79, 23.65], [1.73, 1.32, 24.01], [0.76, 4.01, 24.01], [3.22, 4.97, 25.47], [4.27, 2.26, 25.47], [4.92, 4.16, 25.7], [2.57, 1.46, 25.7], [1.5, 2.91, 26.47], [0.99, 0.21, 26.48], [2.27, 4.41, 27.4], [0.22, 1.71, 27.4], [4.12, 3.83, 27.66], [3.37, 1.12, 27.67], [3.36, 3.48, 40.68], [4.1, 0.78, 40.68], [1.66, 0.01, 39.54], [0.81, 2.71, 39.54], [2.79, 1.87, 39.39], [4.69, 4.57, 39.39], [3.39, 3.41, 38.02], [4.09, 0.71, 38.02], [1.6, 1.49, 37.1], [0.89, 4.19, 37.1], [2.26, 3.08, 35.86], [0.22, 0.38, 35.87], [3.28, 4.96, 35.62], [4.21, 2.26, 35.62], [0.9, 4.21, 34.39], [1.59, 1.51, 34.39], [4.2, 0.73, 33.06], [3.29, 3.43, 33.07], [0.25, 2.6, 32.99], [2.24, 5.3, 33.0], [0.87, 4.18, 31.73], [1.63, 1.48, 31.73], [4.03, 2.19, 30.46], [3.46, 4.89, 30.45], [4.58, 3.89, 28.97], [2.91, 1.19, 28.97], [1.01, 0.19, 29.38], [1.48, 2.89, 29.38]], "relaxed_positions_A": [[0.75, 4.18, 7.32], [1.75, 1.48, 7.32], [2.33, 3.27, 7.74], [0.17, 0.57, 7.74], [4.03, 2.06, 8.29], [3.46, 4.76, 8.29], [4.95, 3.57, 9.09], [2.54, 0.88, 9.09], [1.71, 2.82, 9.53], [0.79, 0.13, 9.53], [3.27, 1.04, 10.88], [4.22, 3.74, 10.88], [0.0, 0.26, 11.25], [2.49, 2.96, 11.25], [1.53, 4.46, 11.97], [0.96, 1.76, 11.97], [2.5, 0.54, 12.75], [0.0, 3.24, 12.75], [4.23, 5.17, 13.1], [3.26, 2.47, 13.1], [0.77, 3.36, 14.51], [1.73, 0.66, 14.51], [2.5, 2.6, 14.86], [4.99, 5.3, 14.86], [4.03, 1.37, 15.63], [3.46, 4.07, 15.63], [0.0, 2.85, 16.4], [2.5, 0.15, 16.4], [1.73, 2.08, 16.75], [0.77, 4.78, 16.75], [3.26, 0.27, 18.16], [4.23, 2.97, 18.16], [4.99, 4.9, 18.51], [2.5, 2.2, 18.51], [1.53, 3.68, 19.29], [0.96, 0.98, 19.29], [2.5, 5.16, 20.06], [0.0, 2.46, 20.06], [4.23, 4.39, 20.41], [3.26, 1.69, 20.41], [0.77, 2.58, 21.82], [1.73, 5.28, 21.82], [2.5, 1.81, 22.17], [4.99, 4.51, 22.17], [4.03, 0.59, 22.95], [3.46, 3.29, 22.95], [-0.01, 2.08, 23.71], [2.5, 4.78, 23.71], [1.72, 1.32, 24.05], [0.77, 4.02, 24.05], [3.26, 4.95, 25.49], [4.23, 2.25, 25.49], [4.97, 4.16, 25.78], [2.52, 1.46, 25.78], [1.54, 2.93, 26.59], [0.95, 0.23, 26.59], [2.38, 4.45, 27.42], [0.12, 1.75, 27.42], [4.21, 3.67, 27.77], [3.28, 0.97, 27.77], [3.37, 3.44, 40.7], [4.11, 0.75, 40.69], [1.67, -0.03, 39.55], [0.82, 2.67, 39.56], [2.79, 1.83, 39.4], [4.69, 4.53, 39.41], [3.39, 3.37, 38.04], [4.1, 0.67, 38.04], [1.6, 1.45, 37.11], [0.89, 4.15, 37.11], [2.27, 3.04, 35.88], [0.23, 0.34, 35.88], [3.28, 4.92, 35.63], [4.21, 2.22, 35.64], [0.9, 4.17, 34.4], [1.59, 1.47, 34.41], [4.19, 0.7, 33.08], [3.29, 3.4, 33.08], [0.25, 2.57, 33.0], [2.24, 5.27, 33.0], [0.84, 4.17, 31.75], [1.65, 1.47, 31.75], [4.1, 2.2, 30.49], [3.39, 4.9, 30.49], [4.6, 3.79, 29.07], [2.89, 1.09, 29.07], [0.89, 0.21, 29.44], [1.6, 2.9, 29.44]], "largest_force_eV_per_A": 0.061}, "run_times": ["structure search with the learned potential PET-MAD and D3 (88 atoms): 318 s on 16 vCPUs (AMD EPYC).", "r²SCAN+rVV10 potentials and edges of a bulk crystal in our DFT code (10 atoms): 8 s on 16 vCPUs (AMD EPYC).", "HSE06 band edges of a bulk crystal in our DFT code (10 atoms): 16 s on 16 vCPUs (AMD EPYC).", "r²SCAN+rVV10 relaxation of a slab in our DFT code, 7 runs (28 to 88 atoms): 53 to 1,503 s each on 16 vCPUs (AMD EPYC, Intel Xeon).", "r²SCAN+rVV10 single point of a slab in our DFT code, 7 runs (28 to 88 atoms): 31 to 1,114 s each on 16 vCPUs (AMD EPYC, Intel Xeon)."]}